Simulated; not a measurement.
{"material": "I4₁/a BaMoO₄(001) on Fm-3m KI(100)", "family": "junctions of semiconductors and insulators", "design": {"substrate": "KI", "film": "BaMoO4", "fit": 1}, "method": "One abrupt interface between two stoichiometric slabs in vacuum, at 0 K, with the film strained to the substrate. Indices are on the axes of each space group's standard setting. Each crystal was relaxed beforehand in r²SCAN+rVV10 in VASP. The learned potential PET-MAD ranked its faces and endings, and with D3 chose the arrangement, and but for magnetic metals and some other magnets set the film's thinning and inner displacements and each slab's far face, which DFT holds as they are. r²SCAN+rVV10 in our DFT code (PAW, 480 eV, dipole correction) relaxed up to 6 Å on each side of the interface, and the same atoms of each slab alone, for up to three pairs of endings. The values are those of the pair with the highest work of separation less the cost of its two cuts, which is the potential's less what the bare slabs gain in DFT. Band edges are those of the unstrained bulk crystals in HSE06, plus any spin–orbit shift from r²SCAN in VASP, lined up by the atoms' potentials in each slab's middle, and followed to the interface along any field there.", "check_against_measurements": {"summary": "The valence offsets were compared with published measurements on 103 pairs, whatever face was measured, and the conduction offsets on 40, many of them derived from measured gaps. They were 0.91 and 0.93 eV off (root mean square). Half of the valence offsets were within 0.38 eV, but 19 missed by over 1 eV, and the worst by 3.9 eV. Sorted afterwards, those with a face that is said to be made neutral by a partly filled plane, or with a warning of a field, did no better than predicting no change, and those with a gap of over 6 eV were about 1.2 eV off. The work and the dipole are unchecked. About a fifth of the library was added after this comparison: most of its magnets, ordered alloys and semimetals, every crystal of over 24 atoms, and those with Pr, Nd or a noble gas.", "properties": {"valence offset": {"bar": "missed, with a mean error in a change of 0.92 eV, against a bar of 0.35 and 1.76 for predicting no change", "least_change_taken_as_resolved": "0.95 eV"}, "conduction offset": {"bar": "missed, with a mean error in a change of 0.70 eV, against a bar of 0.35 and 1.42 for predicting no change", "least_change_taken_as_resolved": "0.95 eV"}}}, "known_limit": "Our DFT code often warns that a k-mesh, which is shifted off Γ, lacks the crystal's symmetry. For 107 bulk crystals with that warning, the HSE06 gaps were within 0.1 eV of VASP's. Its effect on the slabs is untested.", "warnings": ["Nothing tests how far the two crystals would react in time, or whether this interface could be grown. Other faces, endings or oxygen contents can give very different values."], "substrate": {"formula": "KI", "space_group": "Fm-3m", "lattice_lengths_A": [7.013, 7.013, 7.013], "face": "(100)", "cells_in_the_ending": 1, "outer_planes_before_relaxing": "KI, KI at 3.5 Å", "on_the_relaxed_bare_face": "each element's outermost atom lies at a depth of 0.0 Å for I and 0.1 Å for K", "hse06_gap_eV": 4.71, "r2scan_rvv10_gap_without_spin_orbit_coupling_eV": 4.57, "spin_orbit_coupling_included": true, "bare_ionisation_energy_eV": 5.89, "bare_electron_affinity_eV": 1.17}, "film": {"formula": "BaMoO4", "space_group": "I4_1/a", "lattice_lengths_A": [5.588, 5.588, 12.626], "face": "(001)", "cells_in_the_ending": 1, "outer_planes_before_relaxing": "O₂, BaMo at 1.0 Å, O₂ at 2.0 Å", "on_the_relaxed_bare_face": "each element's outermost atom lies at a depth of 0.0 Å for O, 0.9 Å for Ba and 1.0 Å for Mo", "note": "The lattice lengths are the unstrained crystal's, and the bare levels the strained film's.", "hse06_gap_eV": 5.52, "r2scan_rvv10_gap_without_spin_orbit_coupling_eV": 4.45, "spin_orbit_coupling_included": true, "bare_ionisation_energy_eV": 8.02, "bare_electron_affinity_eV": 2.5}, "fit": "4 cells of BaMoO₄(001) on 5 of KI(100), with [010] along [01-3], in 123.0 Å² and 204 atoms; the film is strained by −0.8% and −0.8% in the plane and +0.6% along its normal", "values": {"valence_offset_eV": -1.81, "conduction_offset_eV": -0.99, "work_of_separation_J_per_m2": 0.3, "shortest_distance_across_A": 2.74, "interface_dipole_eV": 0.33, "alignment": "staggered (type II), with the lower conduction edge in BaMoO₄ and the higher valence edge in KI"}, "standard_errors": {}, "definitions": {"valence_offset_eV": "The film's valence edge less the substrate's.", "conduction_offset_eV": "The film's conduction edge less the substrate's.", "work_of_separation_J_per_m2": "The energy to part the interface into two relaxed slabs, with the film still strained.", "shortest_distance_across_A": "The shortest distance between an atom of the substrate and one of the film.", "interface_dipole_eV": "How far joining raises the film's levels against the substrate's, from where a common vacuum level puts them."}, "search": ["the learned potential PET-MAD, with D3's dispersion, relaxed 32 placings, and has a work of separation of 0.32 J/m² for this one", "KI ends, before relaxing and in one cell of its face, in KI, KI at 3.5 Å", "BaMoO₄ ends, before relaxing and in one cell of its face, in O₂, BaMo at 1.0 Å, O₂ at 2.0 Å"], "other_endings": [], "bonding": "shortest distance across 2.74 Å (O–K, the film's atom first); contacts within 1.17 times their covalent radii and 0.7 Å of both atoms' shortest: O–K 4.9 per nm² at 2.74–2.87 Å, Ba–I 4.9 per nm² at 3.74–3.99 Å", "structure": {"cell_A": [[4.959, 9.918, 0.0], [-9.918, 4.959, 0.0], [0.0, 0.0, 51.2]], "symbols": "K I K I K I K I K I K I K I K I K I K I K I K I K I K I K I K I K I K I K I K I K I K I K I K I K I K I K I K I K I K I O O Ba Mo O O O O Ba Mo O O O O Ba Mo O O O O Ba Mo O O O O Ba Mo O O O O Ba Mo O O O O Ba Mo O O O O Ba Mo O O O O Ba Mo O O O O Ba Mo O O O O Ba Mo O O O O Ba Mo O O O O Ba Mo O O O O Ba Mo O O O O Ba Mo O O O O Ba Mo O O O O Ba Mo O O O O Ba Mo O O O O Ba Mo O O O O Ba Mo O O O O Ba Mo O O O O Ba Mo O O O O Ba Mo O O O O Ba Mo O O", "substrate_atoms": 60, "positions_from_the_learned_potential_A": [[-2.48, 7.44, 6.72], [-4.96, 4.96, 6.69], [-4.95, 4.97, 10.19], [-2.48, 7.44, 10.21], [-2.48, 7.44, 13.71], [-4.96, 4.96, 13.71], [-4.96, 4.96, 17.21], [-2.48, 7.44, 17.21], [-2.49, 7.43, 20.88], [-4.9, 4.96, 20.71], [-4.75, 4.97, 24.33], [-2.52, 7.46, 24.53], [-2.48, 12.4, 6.72], [-4.96, 9.92, 6.69], [-4.95, 9.93, 10.19], [-2.48, 12.4, 10.21], [-2.48, 12.4, 13.71], [-4.96, 9.92, 13.71], [-4.96, 9.92, 17.21], [-2.48, 12.4, 17.21], [-2.46, 12.46, 20.67], [-4.93, 9.97, 20.67], [-4.96, 10.41, 24.12], [-2.42, 12.75, 24.04], [-7.44, 7.44, 6.72], [-9.92, 4.96, 6.69], [-9.91, 4.97, 10.19], [-7.44, 7.44, 10.21], [-7.44, 7.44, 13.71], [0.0, 0.0, 13.71], [0.0, 0.0, 17.21], [-7.44, 7.44, 17.21], [-7.39, 7.43, 20.76], [4.95, 9.91, 20.75], [4.95, 9.91, 24.54], [-7.0, 7.66, 24.13], [2.48, 7.44, 6.72], [0.0, 4.96, 6.69], [0.01, 4.97, 10.19], [2.48, 7.44, 10.21], [2.48, 7.44, 13.71], [0.0, 4.96, 13.71], [0.0, 4.96, 17.21], [2.48, 7.44, 17.21], [2.41, 7.42, 20.76], [-0.05, 4.89, 20.67], [-0.04, 4.44, 24.12], [1.99, 7.19, 24.14], [-2.48, 2.48, 6.72], [0.0, 9.92, 6.69], [0.01, 9.93, 10.19], [-2.48, 2.48, 10.21], [-2.48, 2.48, 13.71], [0.0, 9.92, 13.71], [0.0, 9.92, 17.21], [-2.48, 2.48, 17.21], [-2.52, 2.39, 20.66], [-0.08, 9.9, 20.71], [-0.24, 9.89, 24.34], [-2.57, 2.11, 24.04], [-2.01, 4.93, 44.51], [-5.44, 4.96, 44.51], [-0.01, 12.39, 43.58], [-1.25, 3.71, 43.51], [-4.93, 7.01, 42.57], [-2.52, 2.88, 42.57], [-4.94, 4.11, 41.39], [-2.52, 5.79, 41.39], [2.47, 11.15, 40.4], [-3.73, 4.95, 40.4], [-2.9, 3.74, 39.4], [-4.56, 6.16, 39.41], [-5.79, 3.68, 38.23], [-1.66, 6.22, 38.23], [-1.25, 3.71, 37.23], [-0.01, 12.39, 37.23], [-3.76, 3.3, 36.23], [-3.7, 6.6, 36.23], [-1.22, 5.36, 35.06], [-6.24, 4.54, 35.06], [-3.73, 4.95, 34.06], [2.47, 11.15, 34.06], [-4.14, 7.46, 33.06], [-3.32, 2.44, 33.06], [-2.07, 4.92, 31.88], [-5.38, 4.98, 31.88], [-0.0, 12.39, 30.99], [-1.23, 3.73, 30.88], [-5.02, 7.03, 29.88], [-2.48, 2.96, 29.88], [-5.03, 4.1, 28.94], [-2.57, 5.92, 28.61], [-2.53, 1.27, 27.75], [-3.88, 4.96, 27.88], [-3.18, 3.76, 26.82], [-4.91, 5.98, 26.88], [0.47, 9.89, 44.51], [-2.96, 9.92, 44.51], [-2.49, 7.43, 43.58], [1.23, 8.66, 43.51], [-2.45, 11.97, 42.57], [-0.04, 7.84, 42.57], [-2.46, 9.07, 41.39], [-0.04, 10.75, 41.39], [-0.01, 6.19, 40.4], [-1.25, 9.91, 40.4], [-0.42, 8.7, 39.4], [-2.08, 11.12, 39.41], [-3.31, 8.64, 38.23], [0.82, 11.18, 38.23], [1.23, 8.67, 37.23], [-2.49, 7.43, 37.23], [-1.28, 8.26, 36.23], [-1.22, 11.56, 36.23], [1.26, 10.32, 35.06], [-3.76, 9.5, 35.06], [-1.25, 9.91, 34.06], [-0.01, 6.19, 34.06], [-1.66, 12.42, 33.06], [-0.84, 7.4, 33.06], [0.41, 9.88, 31.88], [-2.9, 9.94, 31.88], [-2.48, 7.43, 30.9], [1.25, 8.68, 30.89], [-2.49, 11.92, 29.89], [0.05, 7.84, 29.88], [-2.4, 8.96, 28.63], [0.07, 10.75, 28.94], [-0.05, 6.27, 27.67], [-1.08, 9.9, 27.88], [-0.07, 8.87, 26.88], [-1.78, 11.11, 26.82], [-6.97, 7.41, 44.51], [-0.48, 2.48, 44.51], [4.95, 9.91, 43.58], [-6.2, 6.19, 43.51], [0.03, 4.54, 42.57], [-7.48, 5.36, 42.57], [0.02, 1.63, 41.39], [-7.48, 8.27, 41.39], [-2.49, 13.63, 40.4], [1.23, 2.47, 40.4], [-7.86, 6.22, 39.4], [0.4, 3.68, 39.41], [-0.83, 1.2, 38.23], [-6.62, 8.7, 38.23], [-6.21, 6.19, 37.23], [4.95, 9.91, 37.23], [-8.72, 5.78, 36.23], [1.26, 4.12, 36.23], [-6.18, 7.84, 35.06], [-1.28, 2.06, 35.06], [1.23, 2.47, 34.06], [-2.49, 13.63, 34.06], [0.82, 4.98, 33.06], [-8.28, 4.92, 33.06], [-7.03, 7.4, 31.88], [-0.42, 2.5, 31.88], [-4.96, 14.87, 30.92], [-6.22, 6.18, 30.89], [-0.05, 4.63, 29.9], [-7.44, 5.37, 29.89], [-0.13, 1.83, 28.91], [-7.46, 8.2, 28.49], [-2.44, 13.59, 27.75], [1.05, 2.45, 27.73], [-8.46, 5.98, 26.77], [0.21, 3.65, 26.74], [-4.49, 12.37, 44.51], [2.0, 7.44, 44.51], [2.47, 4.95, 43.58], [-3.72, 11.14, 43.51], [2.51, 9.49, 42.57], [-5.0, 10.32, 42.57], [2.5, 6.59, 41.39], [-5.0, 13.22, 41.39], [-4.97, 8.67, 40.4], [3.71, 7.43, 40.4], [-5.38, 11.18, 39.4], [2.88, 8.64, 39.41], [1.64, 6.16, 38.23], [-4.14, 13.66, 38.23], [-3.73, 11.15, 37.23], [2.47, 4.95, 37.23], [-6.24, 10.74, 36.23], [3.74, 9.08, 36.23], [-3.7, 12.8, 35.06], [1.2, 7.02, 35.06], [3.71, 7.43, 34.06], [-4.97, 8.67, 34.06], [3.3, 9.94, 33.06], [-5.8, 9.88, 33.06], [-4.55, 12.36, 31.88], [2.06, 7.46, 31.88], [2.48, 4.95, 30.84], [-3.73, 11.14, 30.88], [2.48, 9.5, 29.9], [-4.91, 10.25, 29.89], [2.49, 6.67, 28.49], [-4.84, 13.04, 28.89], [-4.92, 8.59, 27.67], [-6.02, 12.41, 27.73], [-5.19, 11.21, 26.74], [3.48, 8.88, 26.77]], "relaxed_positions_A": [[-2.48, 7.44, 6.72], [-4.96, 4.96, 6.69], [-4.95, 4.97, 10.19], [-2.48, 7.44, 10.21], [-2.48, 7.44, 13.71], [-4.96, 4.96, 13.71], [-4.96, 4.96, 17.21], [-2.48, 7.44, 17.21], [-2.49, 7.43, 20.83], [-4.89, 4.96, 20.74], [-4.71, 4.96, 24.31], [-2.5, 7.44, 24.72], [-2.48, 12.4, 6.72], [-4.96, 9.92, 6.69], [-4.95, 9.93, 10.19], [-2.48, 12.4, 10.21], [-2.48, 12.4, 13.71], [-4.96, 9.92, 13.71], [-4.96, 9.92, 17.21], [-2.48, 12.4, 17.21], [-2.45, 12.47, 20.64], [-4.92, 9.98, 20.69], [-4.94, 10.48, 24.1], [-2.4, 12.79, 24.05], [-7.44, 7.44, 6.72], [-9.92, 4.96, 6.69], [-9.91, 4.97, 10.19], [-7.44, 7.44, 10.21], [-7.44, 7.44, 13.71], [0.0, 0.0, 13.71], [0.0, 0.0, 17.21], [-7.44, 7.44, 17.21], [-7.38, 7.44, 20.77], [4.95, 9.91, 20.82], [4.95, 9.92, 24.51], [-6.92, 7.71, 24.25], [2.48, 7.44, 6.72], [0.0, 4.96, 6.69], [0.01, 4.97, 10.19], [2.48, 7.44, 10.21], [2.48, 7.44, 13.71], [0.0, 4.96, 13.71], [0.0, 4.96, 17.21], [2.48, 7.44, 17.21], [2.4, 7.43, 20.78], [-0.06, 4.88, 20.69], [-0.05, 4.38, 24.1], [1.93, 7.15, 24.26], [-2.48, 2.48, 6.72], [0.0, 9.92, 6.69], [0.01, 9.93, 10.19], [-2.48, 2.48, 10.21], [-2.48, 2.48, 13.71], [0.0, 9.92, 13.71], [0.0, 9.92, 17.21], [-2.48, 2.48, 17.21], [-2.52, 2.39, 20.63], [-0.09, 9.9, 20.74], [-0.27, 9.91, 24.31], [-2.58, 2.07, 24.05], [-2.0, 4.93, 44.47], [-5.44, 4.96, 44.47], [-0.0, 12.39, 43.53], [-1.24, 3.71, 43.47], [-4.93, 7.02, 42.52], [-2.52, 2.88, 42.53], [-4.93, 4.11, 41.35], [-2.52, 5.79, 41.35], [2.47, 11.15, 40.36], [-3.73, 4.95, 40.36], [-2.89, 3.75, 39.36], [-4.55, 6.16, 39.36], [-5.79, 3.68, 38.19], [-1.66, 6.22, 38.19], [-1.25, 3.71, 37.19], [-0.01, 12.39, 37.19], [-3.76, 3.3, 36.19], [-3.7, 6.6, 36.19], [-1.22, 5.36, 35.01], [-6.24, 4.54, 35.01], [-3.73, 4.95, 34.01], [2.47, 11.15, 34.01], [-4.13, 7.47, 33.01], [-3.31, 2.44, 33.02], [-2.07, 4.92, 31.84], [-5.38, 4.98, 31.84], [-0.0, 12.39, 30.95], [-1.23, 3.73, 30.83], [-5.02, 7.03, 29.83], [-2.49, 2.97, 29.84], [-5.05, 4.12, 28.95], [-2.58, 5.91, 28.6], [-2.53, 1.26, 27.7], [-3.9, 4.94, 27.87], [-3.21, 3.73, 26.82], [-4.94, 5.94, 26.87], [0.47, 9.89, 44.47], [-2.96, 9.92, 44.47], [-2.48, 7.43, 43.53], [1.24, 8.67, 43.47], [-2.45, 11.97, 42.52], [-0.04, 7.84, 42.53], [-2.46, 9.07, 41.35], [-0.04, 10.75, 41.35], [-0.01, 6.19, 40.36], [-1.25, 9.91, 40.36], [-0.42, 8.71, 39.36], [-2.08, 11.12, 39.36], [-3.31, 8.64, 38.19], [0.82, 11.18, 38.19], [1.23, 8.67, 37.19], [-2.49, 7.43, 37.19], [-1.28, 8.26, 36.19], [-1.22, 11.56, 36.19], [1.26, 10.32, 35.01], [-3.76, 9.5, 35.01], [-1.25, 9.91, 34.01], [-0.01, 6.19, 34.01], [-1.66, 12.42, 33.01], [-0.84, 7.4, 33.02], [0.41, 9.88, 31.84], [-2.9, 9.94, 31.84], [-2.48, 7.43, 30.84], [1.25, 8.68, 30.84], [-2.48, 11.9, 29.84], [0.05, 7.84, 29.83], [-2.4, 8.96, 28.6], [0.08, 10.75, 28.95], [-0.05, 6.3, 27.59], [-1.07, 9.92, 27.88], [-0.04, 8.92, 26.87], [-1.75, 11.14, 26.83], [-6.96, 7.41, 44.47], [-0.48, 2.48, 44.47], [4.95, 9.91, 43.53], [-6.2, 6.19, 43.47], [0.03, 4.54, 42.52], [-7.48, 5.36, 42.53], [0.02, 1.63, 41.35], [-7.48, 8.27, 41.35], [-2.49, 13.63, 40.36], [1.23, 2.47, 40.36], [-7.85, 6.23, 39.36], [0.4, 3.68, 39.36], [-0.83, 1.2, 38.19], [-6.62, 8.7, 38.19], [-6.2, 6.19, 37.19], [4.95, 9.91, 37.19], [-8.71, 5.78, 36.19], [1.26, 4.12, 36.19], [-6.18, 7.84, 35.01], [-1.28, 2.06, 35.01], [1.23, 2.47, 34.01], [-2.49, 13.63, 34.01], [0.82, 4.99, 33.01], [-8.27, 4.92, 33.02], [-7.03, 7.4, 31.84], [-0.42, 2.5, 31.84], [-4.96, 14.87, 30.88], [-6.22, 6.18, 30.84], [-0.06, 4.64, 29.85], [-7.45, 5.38, 29.85], [-0.14, 1.85, 28.91], [-7.46, 8.2, 28.48], [-2.43, 13.61, 27.7], [1.04, 2.46, 27.72], [-8.5, 5.98, 26.77], [0.19, 3.65, 26.73], [-4.48, 12.37, 44.47], [2.0, 7.44, 44.47], [2.47, 4.95, 43.53], [-3.72, 11.15, 43.47], [2.51, 9.5, 42.52], [-5.0, 10.32, 42.53], [2.5, 6.59, 41.35], [-5.0, 13.23, 41.35], [-4.97, 8.67, 40.36], [3.71, 7.43, 40.36], [-5.37, 11.18, 39.36], [2.88, 8.64, 39.36], [1.65, 6.16, 38.19], [-4.14, 13.66, 38.19], [-3.73, 11.15, 37.19], [2.47, 4.95, 37.19], [-6.23, 10.74, 36.19], [3.74, 9.08, 36.19], [-3.7, 12.8, 35.01], [1.2, 7.02, 35.01], [3.71, 7.43, 34.01], [-4.97, 8.67, 34.01], [3.3, 9.94, 33.01], [-5.79, 9.88, 33.02], [-4.55, 12.36, 31.84], [2.06, 7.46, 31.84], [2.47, 4.95, 30.77], [-3.73, 11.14, 30.83], [2.49, 9.49, 29.86], [-4.91, 10.23, 29.85], [2.49, 6.67, 28.48], [-4.83, 13.02, 28.91], [-4.92, 8.57, 27.59], [-6.01, 12.41, 27.72], [-5.17, 11.21, 26.73], [3.52, 8.88, 26.77]], "largest_force_eV_per_A": 0.035}, "run_times": ["structure search with the learned potential PET-MAD and D3 (204 atoms): 347 s on 16 vCPUs (Intel Xeon).", "r²SCAN+rVV10 potentials and edges of a bulk crystal in our DFT code, 2 runs (2 to 12 atoms): 4 to 6 s each on 16 vCPUs (AMD EPYC).", "HSE06 band edges of a bulk crystal in our DFT code, 2 runs (2 to 12 atoms): 7 to 9 s each on 16 vCPUs (AMD EPYC).", "r²SCAN+rVV10 relaxation of a slab in our DFT code, 3 runs (60 to 204 atoms): 50 to 922 s each on 16 vCPUs (Intel Xeon).", "r²SCAN+rVV10 single point of a slab in our DFT code, 3 runs (60 to 204 atoms): 29 to 296 s each on 16 vCPUs (Intel Xeon)."]}